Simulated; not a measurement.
{"formula": "MgIn4", "space_group": "P4/mmm", "property": "plasma frequency and Fermi velocity", "method": {"name": "r²SCAN", "program": "The DFT code and BoltzTraP2 26.3.1", "known_error": "In our tests on 28 metals, its plasma frequencies missed the measured ones by 13% in the median and were mostly too high, most of all in the magnets Fe and FeSn, at 1.7 and 2.6 times the measured."}, "notes": ["BoltzTraP2 interpolated the bands from 5046 irreducible k-points. The sums over the Fermi surface are at 300 K, without spin–orbit coupling. The plasma frequency is Drude's, unscreened. All electrons are taken to have one mean free path λ, which isn't calculated. Correlations that make electrons heavier are left out."], "structure": {"cell": {"a": 4.559, "c": 23.765}, "sites": [["Mg", "2g", 0, 0, 0.2047], ["Mg", "2g", 0, 0, 0.4017], ["In", "1a", 0, 0, 0], ["In", "1c", 0.5, 0.5, 0], ["In", "2e", 0, 0.5, 0.5], ["In", "2h", 0.5, 0.5, 0.2049], ["In", "2h", 0.5, 0.5, 0.4017], ["In", "4i", 0, 0.5, 0.106], ["In", "4i", 0, 0.5, 0.3029]], "relaxed_in": "r²SCAN", "starting_structure": "a guess, made by putting other elements into another crystal's structure, and relaxing or resizing it with learned potentials"}, "values": {"plasma_frequency_eV": 7.42, "rms_fermi_velocity_1e5_m_per_s": 11.6, "resistivity_times_mean_free_path_1e-16_ohm_m2": 10.9, "lowest_plasma_frequency_eV": 6.91, "highest_plasma_frequency_eV": 7.66, "resistivity_times_mean_free_path_along_best_axis_1e-16_ohm_m2": 10.4, "resistivity_times_mean_free_path_along_worst_axis_1e-16_ohm_m2": 12.4}, "ground_state": {"method": "r²SCAN", "program": "dft", "energy_above_hull_meV_per_atom": 20, "magnetic_order": "none"}, "notes_on_the_results": {"notes": ["The plasma frequency is 7.66 eV in the ab plane and 6.91 along c, with a root mean square of 7.42. On their own k-mesh, these sums have 0.39 states per eV and atom at the Fermi level.", "The resistivity times λ is 10.4 × 10⁻¹⁶ Ω m² in the ab plane and 12.4 along c, with a harmonic mean of 10.9."]}, "run_times": {"this_property": ["r²SCAN single point with band energies, 18 runs (20 atoms, 98 k-points): from 14 s (bands at 28 k-points) to 2.8 min (bands at 1,010 k-points) on 16 vCPUs, summing to 26 min.", "BoltzTraP2, band interpolation and Boltzmann transport, 6 runs (20 atoms): from 8 s (16 bands, 28 irreducible k-points) to 50 s (18 bands, 1,965 irreducible k-points) on 4 vCPUs (Intel Xeon), summing to 2.2 min.", "BoltzTraP2, band interpolation and Boltzmann transport (20 atoms, 18 bands, 5,046 irreducible k-points): 2.5 min on 32 vCPUs (Intel Xeon).", "Together these used 8.5 vCPU-hours."]}}